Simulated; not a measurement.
{"property": "wetting of a surface by a metal: the energies of its first pseudomorphic layers", "metal": "Mo", "substrate": "Zn(0001)", "series": ["Whole layers on Zn(0001), by the metal", "Whole layers of Mo, by the substrate"], "slab": "The slab was cut from the bulk crystal, and its lowest 2 atoms are held. Its cell has 8 atoms.", "method": "Plane-wave PAW DFT, with a dipole correction, a 18×18 k-mesh and 0.15 eV of Gaussian smearing, from which the energies are extrapolated to none. r²SCAN+rVV10 (cutoff 450 eV) chose the structures. PBEsol (420 eV), rev-vdW-DF2 (420 eV) and RPBE (420 eV) relaxed those again wherever they give a value, with no wider search. Each of these has its own lattice constant, with r²SCAN+rVV10's c/a. In the DFT code each final energy had a search for lower electronic states with collinear spins, which doesn't try every magnetic order. There is no spin–orbit, zero-point or thermal term, and no vibrations were calculated. The free atom is in each method's lowest state, which needn't be the real atom's.", "search": "Each layer has one atom in the face's smallest cell. It was relaxed from each deep hollow of the best stack so far. Each method then relaxed the best again from a shifted start with no symmetry, while the other places may be saddles. The buried layer began as the first, with its atom and the substrate's top one swapped. The face's smallest cell allows nothing with a longer period, such as a slightly denser or looser layer, a dislocation, a ripple, or an alloy or antiferromagnetic order within a layer, any of which could lie lower. The clean face is unreconstructed too, which favours wetting where the real one reconstructs.", "definitions": "A layer's energy is the best stack's with it less the best without it, for each atom, over the unstrained bulk metal. If the first is negative, a whole layer is lower than large islands on this bare surface, so the metal wets it in equilibrium. If it's positive, this pseudomorphic layer alone doesn't wet.", "known_errors": "This method missed our own mark against measurements. In r²SCAN+rVV10 the first layer's sign gave the observed growth in 29 of 35 pairs, and wrongly said 'wets' in 1 and 'does not wet' in 5, while guessing that metals alone are wetted gets 29. Most of the latter misses are cobalt's. Real growth needn't be in equilibrium, and no nitride or carbide was among those pairs. On twelve of their own faces, metals' layers, which should be zero, were within 0.04 eV of it (about 1% of their cohesive energies). The smallest cell can hold a layer that isn't stable. Growing a stack layer by layer can miss a lower one. ", "doubts": ["Some of these results are doubtful; see the notes after them."], "layers'_energies_over_the_bulk_metal_eV": {"layer 1": {"r²SCAN+rVV10": 1.46, "PBEsol": 1.37, "rev-vdW-DF2": 1.39, "RPBE": 1.33}, "layer 2": {"r²SCAN+rVV10": 0.64, "PBEsol": 0.55, "rev-vdW-DF2": 0.48, "RPBE": 0.38}, "layer 3": {"r²SCAN+rVV10": 0.67, "PBEsol": 0.59, "rev-vdW-DF2": 0.55, "RPBE": 0.49}}, "agreement_on_the_sign": {"layer 1": "all 4 methods agree", "layer 2": "all 4 methods agree", "layer 3": "all 4 methods agree"}, "first_layer's_change_of_the_surface_energy_J_per_m2": {"r²SCAN+rVV10": 4.0, "PBEsol": 3.75, "rev-vdW-DF2": 3.72, "RPBE": 3.44}, "first_layer's_binding_against_free_atoms_eV": {"r²SCAN+rVV10": 4.53, "PBEsol": 5.75, "rev-vdW-DF2": 5.37, "RPBE": 4.32}, "first_layer_buried_under_the_substrate's_top_layer_over_lying_on_it_eV": {"r²SCAN+rVV10": -0.56, "PBEsol": -0.55, "rev-vdW-DF2": -0.57, "RPBE": -0.56}, "free_atom's_unpaired_electrons": {"r²SCAN+rVV10": 6.0, "PBEsol": 6.0, "rev-vdW-DF2": 6.0, "RPBE": 6.0}, "bulk_metal_cohesive_energy_eV": {"r²SCAN+rVV10": 5.99, "PBEsol": 7.12, "rev-vdW-DF2": 6.76, "RPBE": 5.65}, "in_r²SCAN+rVV10": {"surface_cell_ang": [[2.594, 0.0], [1.297, 2.247]], "bulk_metal": "bcc, with a = 3.143 Å", "principal_strains_of_the_layers_percent": {"against its own bcc (110)": [1.1, -17.5], "against fcc (111) at the same volume per atom": [-7.4, -7.4]}, "clean_slab": {"work_function_eV": 4.31}, "with 1 layer": {"neighbours_beneath_from_the_first_layer_up": ["3 Zn at 2.76 Å, and straight above Zn at a depth of 4.62 Å"], "top_layer's_other_places_over_this_one_eV": {"3 Zn at 2.77 Å": 0.05}, "bader_charges_from_the_first_layer_up_e": [0.04], "Hirshfeld_moments_from_the_first_layer_up_muB": [0.0], "top_layer's_d_band_centre_within_-10_to_8_eV_of_the_Fermi_level_eV": -0.27, "work_function_eV": 5.6, "atoms_ang": ["Zn 0.000 0.000 2.000", "Zn 2.594 1.498 4.440", "Zn 0.000 0.001 6.826", "Zn 2.594 1.498 9.259", "Zn 0.000 -0.001 11.765", "Zn 2.594 1.496 14.252", "Zn 0.000 -0.003 16.650", "Zn 2.594 1.494 18.950", "Mo 3.892 2.241 21.269"]}, "with 2 layers": {"neighbours_beneath_from_the_first_layer_up": ["3 Zn at 2.81 Å, and straight above Zn at a depth of 4.69 Å", "1 Mo at 2.66 Å and 2 Mo at 3.00 Å"], "top_layer's_other_places_over_this_one_eV": {"3 Mo at 2.88 Å": 0.03}, "bader_charges_from_the_first_layer_up_e": [0.08, -0.03], "Hirshfeld_moments_from_the_first_layer_up_muB": [0.0, 0.0], "top_layer's_d_band_centre_within_-10_to_8_eV_of_the_Fermi_level_eV": -0.07, "work_function_eV": 5.59, "atoms_ang": ["Zn 0.000 0.000 2.000", "Zn 2.594 1.498 4.440", "Zn 0.000 0.000 6.830", "Zn 2.594 1.498 9.264", "Zn 0.000 0.001 11.766", "Zn 2.594 1.500 14.250", "Zn 0.000 0.006 16.655", "Zn 2.594 1.526 18.964", "Mo 3.892 2.274 21.343", "Mo 6.486 3.339 23.779"]}, "with 3 layers": {"neighbours_beneath_from_the_first_layer_up": ["1 Zn at 2.81 Å and 2 Zn at 2.82 Å, and straight above Zn at a depth of 4.71 Å", "1 Mo at 2.77 Å and 2 Mo at 2.99 Å", "2 Mo at 2.83 Å and 1 Mo at 3.08 Å"], "top_layer's_other_places_over_this_one_eV": {"1 Mo at 2.71 Å and 2 Mo at 3.00 Å": 0.06}, "bader_charges_from_the_first_layer_up_e": [0.05, 0.04, -0.03], "Hirshfeld_moments_from_the_first_layer_up_muB": [0.0, 0.0, 0.0], "top_layer's_d_band_centre_within_-10_to_8_eV_of_the_Fermi_level_eV": -0.09, "work_function_eV": 5.57, "atoms_ang": ["Zn 0.000 0.000 2.000", "Zn 2.594 1.498 4.440", "Zn 0.000 0.002 6.827", "Zn 2.594 1.502 9.257", "Zn 0.000 0.006 11.760", "Zn 2.594 1.505 14.267", "Zn 0.000 0.012 16.690", "Zn 2.594 1.507 19.014", "Mo 3.892 2.264 21.400", "Mo 6.486 3.481 23.891", "Mo 7.783 3.893 26.370"]}, "with the buried layer": {"top_atoms_ang": ["Zn 2.594 1.496 14.274", "Zn 0.000 -0.003 16.592", "Mo 2.594 1.495 18.941", "Zn 5.189 2.993 21.400"]}}, "notes_on_the_results": {"doubts": ["With the stack of 2, a layer moved from r²SCAN+rVV10's structure by 0.4 Å in rev-vdW-DF2 and 0.4 Å in RPBE, so that energy is of another structure, which also affects any that is counted from it.", "With the stack of 3, a layer moved from r²SCAN+rVV10's structure by 0.3 Å in RPBE, so that energy is of another structure, which also affects any that is counted from it."]}, "run_times": ["r²SCAN+rVV10 relaxation of a bulk metal in the DFT code, 2 runs (1 to 2 atoms): 9 to 10 s each on 8 vCPUs (AMD EPYC).", "r²SCAN+rVV10 relaxation of a clean slab (8 atoms): 36 s on 16 vCPUs (AMD EPYC).", "r²SCAN+rVV10 relaxation of whole layers, with the search for lower states, in the DFT code, 12 runs (9 to 11 atoms): 77 to 338 s each on 8 vCPUs (AMD EPYC).", "r²SCAN+rVV10 relaxation of whole layers from a shifted start, with no symmetry, in the DFT code, 4 runs (9 to 11 atoms): 46 to 147 s each on 8 vCPUs (AMD EPYC).", "PBEsol relaxation of a bulk metal in the DFT code, 2 runs (1 to 2 atoms): 7 to 8 s each on 8 vCPUs (AMD EPYC).", "PBEsol relaxation of a clean slab (8 atoms): 5 s on 16 vCPUs (AMD EPYC).", "PBEsol relaxation of whole layers, with the search for lower states, in the DFT code, 4 runs (9 to 11 atoms): 36 to 79 s each on 8 vCPUs (AMD EPYC).", "PBEsol relaxation of whole layers from a shifted start, with no symmetry, in the DFT code, 4 runs (9 to 11 atoms): 25 to 100 s each on 8 vCPUs (AMD EPYC).", "rev-vdW-DF2 relaxation of a bulk metal in the DFT code, 2 runs (1 to 2 atoms): 7 to 12 s each on 8 vCPUs (AMD EPYC).", "rev-vdW-DF2 relaxation of a clean slab (8 atoms): 7 s on 16 vCPUs (AMD EPYC).", "rev-vdW-DF2 relaxation of whole layers, with the search for lower states, in the DFT code, 4 runs (9 to 11 atoms): 51 to 180 s each on 8 vCPUs (AMD EPYC).", "rev-vdW-DF2 relaxation of whole layers from a shifted start, with no symmetry, in the DFT code, 4 runs (9 to 11 atoms): 37 to 149 s each on 8 vCPUs (AMD EPYC).", "RPBE relaxation of a bulk metal in the DFT code, 2 runs (1 to 2 atoms): 7 to 8 s each on 8 vCPUs (AMD EPYC).", "RPBE relaxation of a clean slab (8 atoms): 8 s on 16 vCPUs (AMD EPYC).", "RPBE relaxation of whole layers, with the search for lower states, in the DFT code, 4 runs (9 to 11 atoms): 49 to 131 s each on 8 vCPUs (AMD EPYC).", "RPBE relaxation of whole layers from a shifted start, with no symmetry, in the DFT code, 4 runs (9 to 11 atoms): 28 to 77 s each on 8 vCPUs (AMD EPYC).", "r²SCAN+rVV10 single point of a clean slab, with the search for lower states, in the DFT code (8 atoms): 42 s on 16 vCPUs (AMD EPYC).", "r²SCAN+rVV10 states of a free atom in the DFT code (1 atoms): 25 s on 8 vCPUs (AMD EPYC).", "PBEsol single point of a clean slab, with the search for lower states, in the DFT code (8 atoms): 35 s on 16 vCPUs (AMD EPYC).", "PBEsol states of a free atom in the DFT code (1 atoms): 10 s on 8 vCPUs (AMD EPYC).", "rev-vdW-DF2 single point of a clean slab, with the search for lower states, in the DFT code (8 atoms): 24 s on 16 vCPUs (AMD EPYC).", "rev-vdW-DF2 states of a free atom in the DFT code (1 atoms): 18 s on 8 vCPUs (AMD EPYC).", "RPBE single point of a clean slab, with the search for lower states, in the DFT code (8 atoms): 24 s on 16 vCPUs (AMD EPYC).", "RPBE states of a free atom in the DFT code (1 atoms): 9 s on 8 vCPUs (AMD EPYC)."]}